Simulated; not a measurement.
{"material": "I4/m Zr₅Te₄(110) on P-3m1 Mg₃Sb₂(0001)", "family": "metals on semiconductors and insulators", "design": {"substrate": "Mg3Sb2", "film": "Zr5Te4", "fit": 1}, "method": "One abrupt interface between two stoichiometric slabs in vacuum, at 0 K, with the film strained to the substrate. Indices are on the axes of each space group's standard setting. Each crystal was relaxed beforehand in r²SCAN+rVV10 in VASP. The learned potential PET-MAD ranked its faces and endings, and with D3 chose the arrangement, and but for magnetic metals and some other magnets set the film's thinning and inner displacements and each slab's far face, which DFT holds as they are. r²SCAN+rVV10 in our DFT code (PAW, 480 eV, dipole correction) relaxed up to 6 Å on each side of the interface, and the same atoms of each slab alone, for up to three pairs of endings. The values are those of the pair with the highest work of separation less the cost of its two cuts, which is the potential's less what the bare slabs gain in DFT. Band edges are those of the unstrained bulk crystals in HSE06, plus any spin–orbit shift from r²SCAN in VASP, lined up by the atoms' potentials in each slab's middle, and followed to the interface along any field there.", "check_against_measurements": {"summary": "The barriers were compared with published measurements on 249 pairs, whatever face was measured and with a pair's two barriers related by its measured gap, and were 0.45 eV off for electrons and 0.53 for holes (root mean square), with the largest misses on wide gaps. Their differences between two substrates under one metal beat predicting none, though for electrons only narrowly without the gaps of over 5 eV, but those between two metals on one substrate didn't: they were 0.44 eV off against 0.38, though 70% of those measured at 0.2 eV or more had the right sign. The works were compared with those of 62 pairs, mostly from liquid drops on ceramics or glass and then raised by 28% (the median by which the solid metals' calculated surface energies exceed their liquids' measured surface tensions), and were 0.76 J/m² too high on average, most of all on nitrides, SiC and diamond, and their differences were worse than predicting none (1.04 against 0.54 J/m²). The dipole is unchecked. Where two metals' barriers were calculated to differ by 0.65 eV or more, the measured difference was typically a third of that, so a ranking of metals is the calculation's, and may not hold in real contacts. The 25 electron barriers that were calculated at 0.6 eV or less, with 1.5 eV or more for holes, were 0.5 eV too low on average. About a fifth of the library was added after this comparison: most of its magnets, ordered alloys and semimetals, every crystal of over 24 atoms, and those with Pr, Nd or a noble gas. Eleven electron barriers with those metals, seven of them Cr's, were then 0.77 eV off, or 0.43 without Cr on BN, which was 2.2 eV too low. Three more were stopped unfinished.", "properties": {"electron barrier": {"bar": "missed, with an error in a change of substrate of 0.63 eV, against a bar of 0.40 and 1.31 for predicting no change", "least_change_taken_as_resolved": "0.65 eV"}, "hole barrier": {"bar": "missed, with an error in a change of substrate of 0.80 eV, against a bar of 0.40 and 1.71 for predicting no change", "least_change_taken_as_resolved": "0.8 eV"}}, "failed": {"a barrier's change between two metals on one substrate": "an error of 0.44 eV, against a bar of 0.40 and 0.38 for predicting no change", "work of separation": "an error in a change of 1.04 J/m², against a bar of 0.45 and 0.54 for predicting no change"}}, "known_limit": "Against measurements of liquid metals on crystals with a gap, this method's works of separation did worse than predicting no change. They are those of ideal, clean faces, and can be many times the measured ones, above all on diamond, SiC and nitrides.", "warnings": ["Nothing tests how far the two crystals would react in time, or whether this interface could be grown. Other faces, endings or oxygen contents can give very different values."], "substrate": {"formula": "Mg3Sb2", "space_group": "P-3m1", "lattice_lengths_A": [4.559, 4.559, 7.203], "face": "(0001)", "cells_in_the_ending": 1, "outer_planes_before_relaxing": "Mg, Sb at 1.0 Å, Mg at 2.6 Å", "on_the_relaxed_bare_face": "each element's outermost atom lies at a depth of 0.0 Å for Mg and 0.7 Å for Sb", "hse06_gap_eV": 0.52, "r2scan_rvv10_gap_without_spin_orbit_coupling_eV": 0.54, "spin_orbit_coupling_included": true, "bare_ionisation_energy_eV": 3.56, "bare_electron_affinity_eV": 3.05}, "film": {"formula": "Zr5Te4", "space_group": "I4/m", "lattice_lengths_A": [10.804, 10.804, 3.87], "face": "(110)", "cells_in_the_ending": 1, "outer_planes_before_relaxing": "ZrTe, Te at 0.8 Å, Zr at 2.1 Å, Zr at 2.5 Å", "on_the_relaxed_bare_face": "each element's outermost atom lies at a depth of 0.0 Å for Te and 0.4 Å for Zr", "note": "The lattice lengths are the unstrained crystal's, and the bare levels the strained film's.", "bare_work_function_eV": 3.69}, "fit": "4 cells of Zr₅Te₄(110) on 7 of Mg₃Sb₂(0001), with [001] along [1-100], in 126.0 Å² and 212 atoms; the film is strained by +4.4% and +2.0% in the plane and −2.1% along its normal", "values": {"electron_barrier_eV": 0.36, "hole_barrier_eV": 0.15, "work_of_separation_J_per_m2": 0.69, "shortest_distance_across_A": 2.85, "interface_dipole_eV": 0.28}, "standard_errors": {}, "definitions": {"electron_barrier_eV": "The substrate's conduction edge less the Fermi level.", "hole_barrier_eV": "The Fermi level less the substrate's valence edge.", "work_of_separation_J_per_m2": "The energy to part the interface into two relaxed slabs, with the film still strained.", "shortest_distance_across_A": "The shortest distance between an atom of the substrate and one of the film.", "interface_dipole_eV": "How far joining raises the film's levels against the substrate's, from where a common vacuum level puts them."}, "search": ["the learned potential PET-MAD, with D3's dispersion, relaxed 32 placings, and has a work of separation of 0.80 J/m² for this one", "Mg₃Sb₂ ends, before relaxing and in one cell of its face, in Mg, Sb at 1.0 Å, Mg at 2.6 Å", "Zr₅Te₄ ends, before relaxing and in one cell of its face, in ZrTe, Te at 0.8 Å, Zr at 2.1 Å, Zr at 2.5 Å"], "other_endings": [], "bonding": "shortest distance across 2.85 Å (Te–Mg, the film's atom first); contacts within 1.17 times their covalent radii and 0.7 Å of both atoms' shortest: Te–Mg 5.6 per nm² at 2.85–3.22 Å, Zr–Sb 2.4 per nm² at 3.11–3.32 Å, Zr–Mg 3.2 per nm² at 3.19–3.36 Å", "structure": {"cell_A": [[0.0, 7.897, 0.0], [-15.957, -3.948, 0.0], [0.0, 0.0, 56.0]], "symbols": "Mg Sb Mg Sb Mg Mg Sb Mg Sb Mg Mg Sb Mg Sb Mg Mg Sb Mg Sb Mg Mg Sb Mg Sb Mg Mg Sb Mg Sb Mg Mg Sb Mg Sb Mg Mg Sb Mg Sb Mg Mg Sb Mg Sb Mg Mg Sb Mg Sb Mg Mg Sb Mg Sb Mg Mg Sb Mg Sb Mg Mg Sb Mg Sb Mg Mg Sb Mg Sb Mg Mg Sb Mg Sb Mg Mg Sb Mg Sb Mg Mg Sb Mg Sb Mg Mg Sb Mg Sb Mg Mg Sb Mg Sb Mg Mg Sb Mg Sb Mg Mg Sb Mg Sb Mg Mg Sb Mg Sb Mg Mg Sb Mg Sb Mg Mg Sb Mg Sb Mg Mg Sb Mg Sb Mg Mg Sb Mg Sb Mg Mg Sb Mg Sb Mg Mg Sb Mg Sb Mg Te Zr Te Zr Zr Zr Te Zr Te Te Zr Te Zr Zr Zr Te Zr Te Te Zr Te Zr Zr Zr Te Zr Te Te Zr Te Zr Zr Zr Te Zr Te Te Zr Te Zr Zr Zr Te Zr Te Te Zr Te Zr Zr Zr Te Zr Te Te Zr Te Zr Zr Zr Te Zr Te Te Zr Te Zr Zr Zr Te Zr Te", "substrate_atoms": 140, "positions_from_the_learned_potential_A": [[-11.4, 1.32, 7.33], [-13.68, 2.64, 8.04], [-13.67, 0.0, 9.78], [-11.4, 1.32, 11.37], [-13.68, 2.63, 12.38], [-11.4, 1.32, 14.29], [-13.68, 2.63, 15.3], [-13.68, 0.0, 16.94], [-11.4, 1.32, 18.57], [-13.68, 2.63, 19.58], [-11.4, 1.32, 21.5], [-13.68, 2.63, 22.5], [-13.68, 0.0, 24.14], [-11.4, 1.32, 25.78], [-13.68, 2.63, 26.78], [-11.4, 1.32, 28.7], [-13.68, 2.65, 29.69], [-13.81, 0.18, 31.28], [-11.75, 1.19, 33.13], [-14.09, 2.4, 34.06], [-6.84, 1.32, 7.33], [-9.12, 2.64, 8.04], [-9.11, 0.0, 9.78], [-6.84, 1.32, 11.37], [-9.12, 2.63, 12.38], [-6.84, 1.32, 14.29], [-9.12, 2.63, 15.3], [-9.12, 0.0, 16.94], [-6.84, 1.32, 18.57], [-9.12, 2.63, 19.58], [-6.84, 1.32, 21.5], [-9.12, 2.63, 22.5], [-9.12, 0.0, 24.14], [-6.84, 1.32, 25.78], [-9.12, 2.63, 26.78], [-6.84, 1.32, 28.7], [-9.14, 2.59, 29.86], [-9.22, -0.2, 31.06], [-6.55, 1.84, 33.55], [-9.26, 2.66, 33.57], [-9.12, 5.27, 7.33], [-11.4, -1.31, 8.04], [-11.39, 3.95, 9.78], [-9.12, 5.26, 11.37], [-11.4, -1.32, 12.38], [-9.12, 5.26, 14.29], [-11.4, -1.32, 15.3], [-11.4, 3.95, 16.94], [-9.12, 5.26, 18.57], [-11.4, -1.32, 19.58], [-9.12, 5.26, 21.5], [-11.4, -1.32, 22.5], [-11.4, 3.95, 24.14], [-9.12, 5.26, 25.78], [-11.4, -1.32, 26.78], [-9.12, 5.26, 28.7], [-11.45, -1.35, 29.7], [-11.58, 3.92, 31.35], [-9.01, 5.38, 32.84], [-11.43, -1.47, 33.52], [-2.28, 1.32, 7.33], [-4.56, 2.64, 8.04], [-4.55, 0.0, 9.78], [-2.28, 1.32, 11.37], [-4.56, 2.63, 12.38], [-2.28, 1.32, 14.29], [-4.56, 2.63, 15.3], [-4.56, 0.0, 16.94], [-2.28, 1.32, 18.57], [-4.56, 2.63, 19.58], [-2.28, 1.32, 21.5], [-4.56, 2.63, 22.5], [-4.56, 0.0, 24.14], [-2.28, 1.32, 25.78], [-4.56, 2.63, 26.78], [-2.28, 1.32, 28.7], [-4.58, 2.67, 29.74], [-4.76, 0.33, 31.63], [-2.15, 1.49, 32.68], [-4.1, 3.23, 33.59], [-4.56, 5.27, 7.33], [-6.84, -1.31, 8.04], [-6.83, 3.95, 9.78], [-4.56, 5.26, 11.37], [-6.84, -1.32, 12.38], [-4.56, 5.26, 14.29], [-6.84, -1.32, 15.3], [-6.84, 3.95, 16.94], [-4.56, 5.26, 18.57], [-6.84, -1.32, 19.58], [-4.56, 5.26, 21.5], [-6.84, -1.32, 22.5], [-6.84, 3.95, 24.14], [-4.56, 5.26, 25.78], [-6.84, -1.32, 26.78], [-4.56, 5.26, 28.7], [-6.82, -1.29, 29.71], [-6.79, 4.08, 31.48], [-4.94, 5.84, 33.28], [-7.28, -0.8, 34.19], [-13.68, -2.63, 7.33], [-0.0, 2.64, 8.04], [-15.95, -3.94, 9.78], [-13.68, -2.63, 11.37], [0.0, 2.63, 12.38], [-13.68, -2.63, 14.29], [0.0, 2.63, 15.3], [0.0, 0.0, 16.94], [-13.68, -2.63, 18.57], [0.0, 2.63, 19.58], [-13.68, -2.63, 21.5], [0.0, 2.63, 22.5], [0.0, 0.0, 24.14], [-13.68, -2.63, 25.78], [0.0, 2.63, 26.78], [-13.68, -2.63, 28.7], [-15.88, -1.34, 29.66], [-15.92, 3.9, 31.35], [-13.75, -2.87, 33.35], [-0.03, 2.67, 34.08], [-0.0, 5.27, 7.33], [-2.28, 6.59, 8.04], [-2.27, 3.95, 9.78], [-15.96, 1.32, 11.37], [-2.28, 6.58, 12.38], [-15.96, 1.32, 14.29], [-2.28, 6.58, 15.3], [-2.28, 3.95, 16.94], [-15.96, 1.32, 18.57], [-2.28, 6.58, 19.58], [-15.96, 1.32, 21.5], [-2.28, 6.58, 22.5], [-2.28, 3.95, 24.14], [-15.96, 1.32, 25.78], [-2.28, 6.58, 26.78], [-15.96, 1.32, 28.7], [-2.28, 6.58, 29.69], [-2.09, 3.92, 31.0], [-0.28, 5.2, 32.87], [-2.38, 6.79, 33.71], [-14.04, 4.28, 48.67], [-3.91, 0.33, 48.24], [-1.74, 6.25, 47.86], [-14.95, 2.31, 46.66], [-12.38, 0.33, 46.1], [-1.81, 0.32, 45.68], [-15.02, -3.6, 44.47], [-12.84, 2.3, 43.81], [-2.64, 6.24, 43.66], [-14.14, 2.33, 41.18], [-3.93, 6.28, 41.02], [-1.76, 0.32, 40.33], [-14.94, -3.55, 39.12], [-12.37, 2.37, 38.68], [-1.84, 6.21, 38.17], [-14.99, 2.35, 36.97], [-12.86, 4.36, 36.36], [-2.73, 0.34, 36.24], [-6.07, 6.25, 48.67], [-11.89, -1.65, 48.24], [-9.72, 4.27, 47.86], [-6.98, 4.29, 46.66], [-4.4, 2.3, 46.1], [-9.79, -1.65, 45.68], [-7.04, -1.63, 44.47], [-4.86, 4.28, 43.81], [-10.61, 4.26, 43.66], [-6.16, 4.31, 41.18], [-11.91, 4.3, 41.02], [-9.76, -1.58, 40.44], [-7.02, -1.66, 39.22], [-4.4, 4.26, 38.69], [-9.75, 4.4, 38.29], [-7.04, 4.31, 36.99], [-4.86, 6.18, 36.35], [-10.61, -1.59, 36.27], [-14.04, 0.33, 48.67], [-3.91, 4.28, 48.24], [-1.74, 2.3, 47.86], [-14.95, -1.64, 46.66], [-12.38, 4.28, 46.1], [-1.81, 4.27, 45.68], [-15.02, 0.34, 44.47], [-12.84, -1.65, 43.81], [-2.64, 2.29, 43.66], [-14.14, -1.62, 41.18], [-3.93, 2.33, 41.02], [-1.76, 4.29, 40.36], [-14.96, 0.38, 39.15], [-12.38, -1.56, 38.69], [-1.8, 2.31, 38.2], [-14.99, -1.51, 36.95], [-12.69, 0.51, 36.33], [-2.72, 4.15, 36.17], [-6.07, 2.31, 48.67], [-11.89, 2.3, 48.24], [-9.72, 0.33, 47.86], [-6.98, 0.34, 46.66], [-4.4, 6.25, 46.1], [-9.79, 2.3, 45.68], [-7.04, 2.32, 44.47], [-4.86, 0.33, 43.81], [-10.61, 0.32, 43.66], [-6.16, 0.36, 41.18], [-11.91, 0.35, 41.02], [-9.73, 2.34, 40.38], [-6.96, 2.32, 39.14], [-4.44, 0.28, 38.71], [-9.82, 0.36, 38.24], [-7.08, 0.21, 37.03], [-5.03, 2.23, 36.46], [-10.49, 2.48, 36.27]], "relaxed_positions_A": [[-11.4, 1.32, 7.33], [-13.68, 2.64, 8.04], [-13.67, 0.0, 9.78], [-11.4, 1.32, 11.37], [-13.68, 2.63, 12.38], [-11.4, 1.32, 14.29], [-13.68, 2.63, 15.3], [-13.68, 0.0, 16.94], [-11.4, 1.32, 18.57], [-13.68, 2.63, 19.58], [-11.4, 1.32, 21.5], [-13.68, 2.63, 22.5], [-13.68, 0.0, 24.14], [-11.4, 1.32, 25.78], [-13.68, 2.63, 26.78], [-11.4, 1.32, 28.7], [-13.68, 2.66, 29.67], [-13.78, 0.17, 31.27], [-11.58, 1.21, 33.01], [-13.91, 2.38, 34.05], [-6.84, 1.32, 7.33], [-9.12, 2.64, 8.04], [-9.11, 0.0, 9.78], [-6.84, 1.32, 11.37], [-9.12, 2.63, 12.38], [-6.84, 1.32, 14.29], [-9.12, 2.63, 15.3], [-9.12, 0.0, 16.94], [-6.84, 1.32, 18.57], [-9.12, 2.63, 19.58], [-6.84, 1.32, 21.5], [-9.12, 2.63, 22.5], [-9.12, 0.0, 24.14], [-6.84, 1.32, 25.78], [-9.12, 2.63, 26.78], [-6.84, 1.32, 28.7], [-9.13, 2.6, 29.8], [-9.27, -0.15, 31.11], [-6.54, 1.82, 33.6], [-9.2, 2.7, 33.74], [-9.12, 5.27, 7.33], [-11.4, -1.31, 8.04], [-11.39, 3.95, 9.78], [-9.12, 5.26, 11.37], [-11.4, -1.32, 12.38], [-9.12, 5.26, 14.29], [-11.4, -1.32, 15.3], [-11.4, 3.95, 16.94], [-9.12, 5.26, 18.57], [-11.4, -1.32, 19.58], [-9.12, 5.26, 21.5], [-11.4, -1.32, 22.5], [-11.4, 3.95, 24.14], [-9.12, 5.26, 25.78], [-11.4, -1.32, 26.78], [-9.12, 5.26, 28.7], [-11.46, -1.34, 29.68], [-11.55, 3.92, 31.4], [-9.02, 5.35, 32.86], [-11.4, -1.44, 33.6], [-2.28, 1.32, 7.33], [-4.56, 2.64, 8.04], [-4.55, 0.0, 9.78], [-2.28, 1.32, 11.37], [-4.56, 2.63, 12.38], [-2.28, 1.32, 14.29], [-4.56, 2.63, 15.3], [-4.56, 0.0, 16.94], [-2.28, 1.32, 18.57], [-4.56, 2.63, 19.58], [-2.28, 1.32, 21.5], [-4.56, 2.63, 22.5], [-4.56, 0.0, 24.14], [-2.28, 1.32, 25.78], [-4.56, 2.63, 26.78], [-2.28, 1.32, 28.7], [-4.57, 2.66, 29.74], [-4.72, 0.28, 31.64], [-2.12, 1.46, 32.74], [-4.08, 3.17, 33.66], [-4.56, 5.27, 7.33], [-6.84, -1.31, 8.04], [-6.83, 3.95, 9.78], [-4.56, 5.26, 11.37], [-6.84, -1.32, 12.38], [-4.56, 5.26, 14.29], [-6.84, -1.32, 15.3], [-6.84, 3.95, 16.94], [-4.56, 5.26, 18.57], [-6.84, -1.32, 19.58], [-4.56, 5.26, 21.5], [-6.84, -1.32, 22.5], [-6.84, 3.95, 24.14], [-4.56, 5.26, 25.78], [-6.84, -1.32, 26.78], [-4.56, 5.26, 28.7], [-6.83, -1.29, 29.72], [-6.75, 4.06, 31.53], [-4.85, 5.81, 33.35], [-7.24, -0.86, 34.17], [-13.68, -2.63, 7.33], [-0.0, 2.64, 8.04], [-15.95, -3.94, 9.78], [-13.68, -2.63, 11.37], [0.0, 2.63, 12.38], [-13.68, -2.63, 14.29], [0.0, 2.63, 15.3], [0.0, 0.0, 16.94], [-13.68, -2.63, 18.57], [0.0, 2.63, 19.58], [-13.68, -2.63, 21.5], [0.0, 2.63, 22.5], [0.0, 0.0, 24.14], [-13.68, -2.63, 25.78], [0.0, 2.63, 26.78], [-13.68, -2.63, 28.7], [-15.88, -1.34, 29.64], [-15.88, 3.92, 31.39], [-13.72, -2.86, 33.38], [-0.01, 2.65, 34.14], [-0.0, 5.27, 7.33], [-2.28, 6.59, 8.04], [-2.27, 3.95, 9.78], [-15.96, 1.32, 11.37], [-2.28, 6.58, 12.38], [-15.96, 1.32, 14.29], [-2.28, 6.58, 15.3], [-2.28, 3.95, 16.94], [-15.96, 1.32, 18.57], [-2.28, 6.58, 19.58], [-15.96, 1.32, 21.5], [-2.28, 6.58, 22.5], [-2.28, 3.95, 24.14], [-15.96, 1.32, 25.78], [-2.28, 6.58, 26.78], [-15.96, 1.32, 28.7], [-2.28, 6.58, 29.7], [-2.05, 3.93, 31.06], [-0.17, 5.18, 32.95], [-2.29, 6.77, 33.81], [-14.14, 4.28, 48.73], [-4.0, 0.33, 48.3], [-1.83, 6.25, 47.92], [-15.05, 2.31, 46.73], [-12.47, 0.33, 46.16], [-1.9, 0.32, 45.74], [-15.11, -3.61, 44.54], [-12.93, 2.3, 43.88], [-2.73, 6.24, 43.73], [-14.23, 2.33, 41.24], [-4.03, 6.28, 41.08], [-1.86, 0.32, 40.4], [-15.07, -3.56, 39.19], [-12.44, 2.37, 38.76], [-1.82, 6.23, 38.22], [-15.04, 2.34, 37.06], [-12.9, 4.32, 36.45], [-2.75, 0.38, 36.31], [-6.16, 6.25, 48.73], [-11.98, -1.65, 48.3], [-9.81, 4.27, 47.92], [-7.07, 4.29, 46.73], [-4.49, 2.3, 46.16], [-9.88, -1.65, 45.74], [-7.13, -1.63, 44.54], [-4.95, 4.28, 43.88], [-10.7, 4.26, 43.73], [-6.25, 4.31, 41.24], [-12.0, 4.3, 41.08], [-9.85, -1.58, 40.47], [-7.13, -1.65, 39.28], [-4.47, 4.28, 38.75], [-9.75, 4.37, 38.34], [-7.07, 4.34, 37.07], [-4.89, 6.22, 36.44], [-10.64, -1.61, 36.33], [-14.14, 0.33, 48.73], [-4.0, 4.28, 48.3], [-1.83, 2.3, 47.92], [-15.05, -1.64, 46.73], [-12.47, 4.28, 46.16], [-1.9, 4.27, 45.74], [-15.11, 0.34, 44.54], [-12.93, -1.65, 43.88], [-2.73, 2.29, 43.73], [-14.23, -1.62, 41.24], [-4.03, 2.33, 41.08], [-1.86, 4.29, 40.41], [-15.07, 0.37, 39.22], [-12.45, -1.58, 38.74], [-1.78, 2.29, 38.27], [-15.02, -1.54, 37.04], [-12.79, 0.5, 36.48], [-2.73, 4.15, 36.26], [-6.16, 2.31, 48.73], [-11.98, 2.3, 48.3], [-9.81, 0.33, 47.92], [-7.07, 0.34, 46.73], [-4.49, 6.25, 46.16], [-9.88, 2.3, 45.74], [-7.13, 2.32, 44.54], [-4.95, 0.33, 43.88], [-10.7, 0.32, 43.73], [-6.25, 0.36, 41.24], [-12.0, 0.35, 41.08], [-9.82, 2.34, 40.44], [-7.07, 2.31, 39.18], [-4.5, 0.3, 38.77], [-9.8, 0.37, 38.28], [-7.1, 0.22, 37.09], [-5.07, 2.23, 36.54], [-10.56, 2.45, 36.35]], "largest_force_eV_per_A": 0.056}, "run_times": ["structure search with the learned potential PET-MAD and D3 (212 atoms): 265 s on 16 vCPUs (AMD EPYC).", "r²SCAN+rVV10 potentials and edges of a bulk crystal in our DFT code (5 atoms): 9 s on 16 vCPUs (AMD EPYC).", "HSE06 band edges of a bulk crystal in our DFT code (5 atoms): 8 s on 16 vCPUs (AMD EPYC).", "r²SCAN+rVV10 relaxation of a slab in our DFT code, 3 runs (72 to 212 atoms): 93 to 1,852 s each on 16 vCPUs (AMD EPYC, Intel Xeon).", "r²SCAN+rVV10 single point of a slab in our DFT code, 3 runs (72 to 212 atoms): 62 to 678 s each on 16 vCPUs (AMD EPYC)."]}